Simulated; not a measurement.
{"material": "P6₃/mmc Os(0001) on P-3m1 Ge₂As₂Te₅(0001)", "family": "metals on semiconductors and insulators", "design": {"substrate": "Ge2As2Te5", "film": "Os", "fit": 1}, "method": "One abrupt interface between two stoichiometric slabs in vacuum, at 0 K, with the film strained to the substrate. Indices are on the axes of each space group's standard setting. Each crystal was relaxed beforehand in r²SCAN+rVV10 in VASP. The learned potential PET-MAD ranked its faces and endings, and with D3 chose the arrangement, and but for magnetic metals and some other magnets set the film's thinning and inner displacements and each slab's far face, which DFT holds as they are. r²SCAN+rVV10 in our DFT code (PAW, 480 eV, dipole correction) relaxed up to 6 Å on each side of the interface, and the same atoms of each slab alone, for up to three pairs of endings. The values are those of the pair with the highest work of separation less the cost of its two cuts, which is the potential's less what the bare slabs gain in DFT. Band edges are those of the unstrained bulk crystals in HSE06, plus any spin–orbit shift from r²SCAN in VASP, lined up by the atoms' potentials in each slab's middle, and followed to the interface along any field there.", "check_against_measurements": {"summary": "The barriers were compared with published measurements on 249 pairs, whatever face was measured and with a pair's two barriers related by its measured gap, and were 0.45 eV off for electrons and 0.53 for holes (root mean square), with the largest misses on wide gaps. Their differences between two substrates under one metal beat predicting none, though for electrons only narrowly without the gaps of over 5 eV, but those between two metals on one substrate didn't: they were 0.44 eV off against 0.38, though 70% of those measured at 0.2 eV or more had the right sign. The works were compared with those of 62 pairs, mostly from liquid drops on ceramics or glass and then raised by 28% (the median by which the solid metals' calculated surface energies exceed their liquids' measured surface tensions), and were 0.76 J/m² too high on average, most of all on nitrides, SiC and diamond, and their differences were worse than predicting none (1.04 against 0.54 J/m²). The dipole is unchecked. Where two metals' barriers were calculated to differ by 0.65 eV or more, the measured difference was typically a third of that, so a ranking of metals is the calculation's, and may not hold in real contacts. The 25 electron barriers that were calculated at 0.6 eV or less, with 1.5 eV or more for holes, were 0.5 eV too low on average. About a fifth of the library was added after this comparison: most of its magnets, ordered alloys and semimetals, every crystal of over 24 atoms, and those with Pr, Nd or a noble gas. Eleven electron barriers with those metals, seven of them Cr's, were then 0.77 eV off, or 0.43 without Cr on BN, which was 2.2 eV too low. Three more were stopped unfinished.", "properties": {"electron barrier": {"bar": "missed, with an error in a change of substrate of 0.63 eV, against a bar of 0.40 and 1.31 for predicting no change", "least_change_taken_as_resolved": "0.65 eV"}, "hole barrier": {"bar": "missed, with an error in a change of substrate of 0.80 eV, against a bar of 0.40 and 1.71 for predicting no change", "least_change_taken_as_resolved": "0.8 eV"}}, "failed": {"a barrier's change between two metals on one substrate": "an error of 0.44 eV, against a bar of 0.40 and 0.38 for predicting no change", "work of separation": "an error in a change of 1.04 J/m², against a bar of 0.45 and 0.54 for predicting no change"}}, "known_limit": "Against measurements of liquid metals on crystals with a gap, this method's works of separation did worse than predicting no change. They are those of ideal, clean faces, and can be many times the measured ones, above all on diamond, SiC and nitrides.", "warnings": ["Spin–orbit coupling may close or invert Ge₂As₂Te₅'s gap, which these edges don't allow for, so they may be out by a few tenths of an eV.", "Nothing tests how far the two crystals would react in time, or whether this interface could be grown. Other faces, endings or oxygen contents can give very different values."], "caution": "Some of these results are doubtful; see the notes after them.", "substrate": {"formula": "Ge2As2Te5", "space_group": "P-3m1", "lattice_lengths_A": [4.111, 4.111, 16.885], "face": "(0001)", "cells_in_the_ending": 1, "outer_planes_before_relaxing": "Te, As at 1.5 Å", "on_the_relaxed_bare_face": "each element's outermost atom lies at a depth of 0.0 Å for Te, 1.5 Å for As and 5.1 Å for Ge", "hse06_gap_eV": 0.45, "r2scan_rvv10_gap_without_spin_orbit_coupling_eV": 0.33, "spin_orbit_coupling_included": true, "bare_ionisation_energy_eV": 4.73, "bare_electron_affinity_eV": 4.28}, "film": {"formula": "Os", "space_group": "P6_3/mmc", "lattice_lengths_A": [2.728, 2.728, 4.315], "face": "(0001)", "cells_in_the_ending": 1, "outer_planes_before_relaxing": "Os, Os at 2.2 Å", "note": "The lattice lengths are the unstrained crystal's, and the bare levels the strained film's.", "bare_work_function_eV": 5.51}, "fit": "7 cells of Os(0001) on 3 of Ge₂As₂Te₅(0001), with [1-540] along [1-100], in 43.9 Å² and 96 atoms; the film is strained by −1.4% and −1.4% in the plane and +0.8% along its normal", "values": {"electron_barrier_eV": 0.05, "hole_barrier_eV": 0.4, "work_of_separation_J_per_m2": 1.77, "shortest_distance_across_A": 2.63, "interface_dipole_eV": 1.18}, "standard_errors": {"electron_barrier_eV": 0.2, "hole_barrier_eV": 0.2, "interface_dipole_eV": 0.2}, "definitions": {"electron_barrier_eV": "The substrate's conduction edge less the Fermi level.", "hole_barrier_eV": "The Fermi level less the substrate's valence edge.", "work_of_separation_J_per_m2": "The energy to part the interface into two relaxed slabs, with the film still strained.", "shortest_distance_across_A": "The shortest distance between an atom of the substrate and one of the film.", "interface_dipole_eV": "How far joining raises the film's levels against the substrate's, from where a common vacuum level puts them.", "standard_errors": "Rough allowances for tied endings, a field in a slab, charge in r²SCAN's bands or a semimetal's gap on the k-mesh. They aren't statistical, and leave out the method's own error."}, "search": ["the learned potential PET-MAD, with D3's dispersion, relaxed 32 placings, and has a work of separation of 1.68 J/m² for this one", "Ge₂As₂Te₅ ends, before relaxing and in one cell of its face, in Te, As at 1.5 Å", "Os ends, before relaxing and in one cell of its face, in Os, Os at 2.2 Å"], "other_endings": [], "bonding": "shortest distance across 2.63 Å (Os–Te, the film's atom first); contacts within 1.17 times their covalent radii and 0.7 Å of both atoms' shortest: Os–Te 15.9 per nm² at 2.63–2.77 Å", "structure": {"cell_A": [[0.0, 7.12, 0.0], [-6.167, -3.56, 0.0], [0.0, 0.0, 57.6]], "symbols": "Te As Te Ge Te Ge Te As Te Te As Te Ge Te Ge Te As Te Te As Te Ge Te Ge Te As Te Te As Te Ge Te Ge Te As Te Te As Te Ge Te Ge Te As Te Te As Te Ge Te Ge Te As Te Os Os Os Os Os Os Os Os Os Os Os Os Os Os Os Os Os Os Os Os Os Os Os Os Os Os Os Os Os Os Os Os Os Os Os Os Os Os Os Os Os Os", "substrate_atoms": 54, "positions_from_the_learned_potential_A": [[-2.05, 1.19, 6.86], [-4.11, 0.0, 8.43], [-4.11, 2.37, 10.25], [-2.06, 1.19, 11.95], [-4.11, -0.0, 13.73], [-4.11, 2.37, 15.5], [-2.06, 1.19, 17.2], [-4.11, -0.0, 19.07], [-4.11, 2.37, 20.6], [-2.06, 1.19, 23.74], [-4.11, -0.0, 25.27], [-4.11, 2.37, 27.14], [-2.06, 1.19, 28.84], [-4.11, -0.0, 30.61], [-4.11, 2.37, 32.38], [-2.03, 1.19, 34.13], [-4.14, -0.05, 35.86], [-4.12, 2.38, 37.7], [-4.11, 4.75, 6.86], [-6.17, -3.56, 8.43], [-6.16, -1.19, 10.25], [-4.11, -2.37, 11.95], [0.0, 0.0, 13.73], [-0.0, 2.37, 15.5], [-4.11, -2.37, 17.2], [0.0, 0.0, 19.07], [-0.0, 2.37, 20.6], [-4.11, -2.37, 23.74], [0.0, 0.0, 25.27], [-0.0, 2.37, 27.14], [-4.11, -2.37, 28.84], [0.0, 0.0, 30.61], [-0.0, 2.37, 32.38], [-4.14, -2.35, 34.14], [-0.03, 0.04, 35.86], [-0.0, 2.37, 37.33], [-6.17, 1.19, 6.86], [-2.05, 3.56, 8.43], [-2.05, 5.94, 10.25], [-6.17, 1.19, 11.95], [-2.06, 3.56, 13.73], [-2.06, 5.93, 15.5], [-6.17, 1.19, 17.2], [-2.06, 3.56, 19.07], [-2.06, 5.93, 20.6], [-6.17, 1.19, 23.74], [-2.06, 3.56, 25.27], [-2.06, 5.93, 27.14], [-6.17, 1.19, 28.84], [-2.06, 3.56, 30.61], [-2.06, 5.93, 32.38], [-0.02, 4.72, 34.13], [-2.01, 3.55, 35.87], [-2.06, -1.18, 37.72], [-1.17, 3.4, 50.74], [-2.64, 2.89, 48.63], [-1.18, 3.4, 46.44], [-2.64, 2.89, 44.27], [-1.17, 3.39, 42.08], [-2.64, 2.89, 39.98], [-2.94, 1.36, 50.74], [-4.4, 0.85, 48.63], [-2.94, 1.36, 46.44], [-4.4, 0.85, 44.27], [-2.94, 1.37, 42.07], [-4.4, 0.86, 39.98], [-0.29, 0.86, 50.74], [-1.76, 0.35, 48.63], [-0.29, 0.85, 46.44], [-1.76, 0.35, 44.27], [-0.3, 0.86, 42.08], [-1.76, 0.35, 39.97], [-4.7, -0.67, 50.74], [-6.17, -1.18, 48.63], [-4.7, -0.67, 46.44], [-0.0, 2.38, 44.28], [-4.71, -0.68, 42.08], [-0.0, 2.38, 39.93], [-2.05, -1.18, 50.74], [-3.52, -1.69, 48.63], [-2.06, -1.18, 46.44], [-3.52, -1.69, 44.27], [-2.06, -1.18, 42.06], [-3.53, -1.69, 39.98], [-5.58, 1.87, 50.74], [-0.88, 4.92, 48.63], [-5.58, 1.87, 46.44], [-0.88, 4.92, 44.27], [-5.58, 1.87, 42.07], [-0.88, 4.92, 39.98], [-3.82, 3.91, 50.74], [-5.28, 3.4, 48.63], [-3.82, 3.91, 46.44], [-5.29, 3.4, 44.27], [-3.82, 3.91, 42.07], [-5.28, 3.4, 39.98]], "relaxed_positions_A": [[-2.05, 1.19, 6.86], [-4.11, 0.0, 8.43], [-4.11, 2.37, 10.25], [-2.06, 1.19, 11.95], [-4.11, 0.0, 13.73], [-4.11, 2.37, 15.5], [-2.06, 1.19, 17.2], [-4.11, 0.0, 19.07], [-4.11, 2.37, 20.6], [-2.06, 1.19, 23.74], [-4.11, 0.0, 25.27], [-4.11, 2.37, 27.14], [-2.06, 1.19, 28.84], [-4.11, 0.0, 30.61], [-4.11, 2.37, 32.38], [-2.02, 1.14, 34.09], [-4.13, -0.07, 35.88], [-4.11, 2.38, 37.73], [-4.11, 4.75, 6.86], [-6.17, -3.56, 8.43], [-6.16, -1.19, 10.25], [-4.11, -2.37, 11.95], [0.0, 0.0, 13.73], [0.0, 2.37, 15.5], [-4.11, -2.37, 17.2], [0.0, 0.0, 19.07], [0.0, 2.37, 20.6], [-4.11, -2.37, 23.74], [0.0, 0.0, 25.27], [0.0, 2.37, 27.14], [-4.11, -2.37, 28.84], [0.0, 0.0, 30.61], [0.0, 2.37, 32.38], [-4.1, -2.31, 34.1], [-0.04, 0.05, 35.89], [0.0, 2.37, 37.34], [-6.17, 1.19, 6.86], [-2.05, 3.56, 8.43], [-2.05, 5.94, 10.25], [-6.17, 1.19, 11.95], [-2.06, 3.56, 13.73], [-2.06, 5.93, 15.5], [-6.17, 1.19, 17.2], [-2.06, 3.56, 19.07], [-2.06, 5.93, 20.6], [-6.17, 1.19, 23.74], [-2.06, 3.56, 25.27], [-2.06, 5.93, 27.14], [-6.17, 1.19, 28.84], [-2.06, 3.56, 30.61], [-2.06, 5.93, 32.38], [-0.07, 4.74, 34.1], [-1.99, 3.57, 35.89], [-2.05, -1.19, 37.74], [-1.17, 3.4, 50.76], [-2.64, 2.89, 48.66], [-1.17, 3.39, 46.47], [-2.64, 2.89, 44.26], [-1.17, 3.4, 42.11], [-2.65, 2.88, 40.02], [-2.93, 1.36, 50.76], [-4.4, 0.85, 48.66], [-2.93, 1.36, 46.47], [-4.41, 0.86, 44.26], [-2.93, 1.36, 42.1], [-4.41, 0.86, 40.02], [-0.29, 0.85, 50.76], [-1.76, 0.34, 48.66], [-0.29, 0.85, 46.47], [-1.77, 0.34, 44.26], [-0.29, 0.86, 42.11], [-1.76, 0.34, 40.01], [-4.69, -0.67, 50.76], [-6.16, -1.18, 48.66], [-4.7, -0.67, 46.47], [-0.0, 2.38, 44.26], [-4.7, -0.67, 42.11], [-0.0, 2.38, 39.97], [-2.05, -1.18, 50.76], [-3.52, -1.69, 48.66], [-2.05, -1.18, 46.47], [-3.52, -1.69, 44.26], [-2.06, -1.18, 42.09], [-3.52, -1.69, 40.01], [-5.57, 1.87, 50.76], [-0.88, 4.92, 48.66], [-5.58, 1.87, 46.47], [-0.88, 4.93, 44.26], [-5.58, 1.87, 42.1], [-0.89, 4.92, 40.01], [-3.81, 3.9, 50.76], [-5.28, 3.39, 48.66], [-3.82, 3.9, 46.47], [-5.29, 3.4, 44.26], [-3.82, 3.91, 42.1], [-5.28, 3.4, 40.02]], "largest_force_eV_per_A": 0.022}, "notes_on_the_results": {"warnings": ["The Fermi level has reached r²SCAN's own conduction band, whose carriers hold it back, so the barriers are less sure. The edges are read just behind the relaxed atoms."]}, "run_times": ["structure search with the learned potential PET-MAD and D3 (96 atoms): 166 s on 16 vCPUs (AMD EPYC).", "r²SCAN+rVV10 potentials and edges of a bulk crystal in our DFT code (9 atoms): 10 s on 16 vCPUs (Intel Xeon).", "HSE06 band edges of a bulk crystal in our DFT code (9 atoms): 16 s on 16 vCPUs (Intel Xeon).", "r²SCAN+rVV10 relaxation of a slab in our DFT code, 3 runs (42 to 96 atoms): 108 to 478 s each on 16 vCPUs (AMD EPYC).", "r²SCAN+rVV10 single point of a slab in our DFT code (96 atoms): 246 s on 60 vCPUs (Intel Xeon).", "r²SCAN+rVV10 single point of a slab in our DFT code, 2 runs (42 to 54 atoms): 62 to 137 s each on 16 vCPUs (AMD EPYC, Intel Xeon)."]}